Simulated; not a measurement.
{"title": "Electromigration barriers: the Al antisite with a vacancy in HfAl", "crystal": {"formula": "HfAl", "structure": "CrB type", "space group": "Cmcm (63)", "r²SCAN conventional cell's edges in Å, and its angles": [3.25, 10.82, 4.272, 90.0, 90.0, 90.0]}, "method": "Plane-wave PAW DFT in our DFT code, in a periodic cell of 96 sites, at the perfect crystal's lattice at 0 K, with no spin–orbit coupling or zero-point energy. The learned potential PET-MAD proposed the starting structures, and gives none of the values. Structures and vibrations are r²SCAN's, without spin, with 0.25 eV of Gaussian smearing and k-points about 0.24 Å⁻¹ apart. Energies are single points on an interpolated mesh that is three times as fine, extrapolated from 0.15 eV of smearing to none, each with a search for lower electronic and magnetic states at 0.37 Å⁻¹. PBEsol and RPBE take those structures, scaled to their own volumes of the crystal. The smooth cutoff's middle is 360 eV in r²SCAN and 360 eV in the others. Each energy is corrected to zero pressure, by r²SCAN's stress and bulk modulus. The vibrations of form 2, form 3, form 5, form 4, the saddle of hop 14, the saddle of hop 15, the saddle of hop 16 and the saddle of hop 17 were run separately, in 84 minutes on an H100, and aren't among its listed runs.", "lab_check": "This method missed its lab check. The main method differed from the measured values of 12 energies of vacancies' formation and migration by 12% on average; 5 elements' activation energies of self-diffusion by 3% on average; 5 elements' diffusion coefficients at high temperatures by a factor of 6.9 on average (all too low); 7 tracers' activation energies in compounds by 27% on average (5 too high); and 4 tracers' diffusion coefficients in compounds by a factor of 110 on average (all too low). Those are in Al, Co, Cu, Mo, MoSi2, Ni2Si, Ni3Al, NiAl, TiAl and W, and we found no firm value for Ru, Rh or Ir. Only the compounds' tracers were outside our limits. Compounds were taken as exactly stoichiometric, though a slight excess of one element can move their energies by more than these misses.", "our_tests": "In r²SCAN, in five or six crystals of high symmetry, cells of over twice the size moved 24 single defects' formation energies by 2% on average (0.13 eV at most), and 10 vacancies' barriers by 2% (0.08 eV). One of those cells' 9 searches for an interstitial missed its lowest form, by 0.2 eV. Denser k-points moved such energies by under 1% on average, and prefactors by up to threefold. A second search, on another potential, repeated 20 of 20 defects' barriers, and VASP's single points differed on 13 by under 1% on average (0.04 eV at most). A search can still miss a lower form or route. ", "about": "As this defect travels it carries 1 Al atom with it and 2 Hf atoms the other way. A migration barrier is the highest saddle of the lowest route found on which the defect advances without end, over the lowest form that has the same atoms, which needn't lie on that route. How much it carries depends on its number too, so the activation energy adds its formation energy, with atoms taken from or given to the bulk. That is an effective energy at 300 °C, with the chemical potentials that the bulk's single defects set at the exact composition. Rates are from classical harmonic transition-state theory, with the forms in equilibrium with each other, and are poor for barriers under about 0.15 eV. All methods use r²SCAN's vibrations of all the free atoms, in which any mode under 1.0 THz counts as that, but for a saddle's unstable one. Diffusion is that of a walk on the listed hops. A hop with no prefactor of its own takes that of r²SCAN's limiting one, and a form with no vibrations of its own takes the entropy of r²SCAN's lowest. The walk's count of parallel paths can be threefold off. The temperatures stand for a working chip, an accelerated test and the hottest step in making its wiring, at zero pressure. The current's force isn't calculated here. Lengths are in Å, volumes in Å³, charges in e and moments in μB. Bader charges are rough, and are left out where the program found their basins unstable. In r²SCAN the Al antisite with a vacancy rests at 0 K as Al vacancy and 2 × Al on Hf's site, which is 0.05 eV lower, and its barrier counts from there.", "search": {"about": "The potential tried hops of near atoms of either element into an empty site, and of two in a chain where one alone fell back. The defect had to stay within about 5 Å across, with at most three further misplaced atoms or empty sites. It sought no saddle over 7 eV. r²SCAN screened the likely hops by single points, and refined the lowest routes by climbing-image elastic bands.", "on the potential": {"forms": 451, "elastic bands": 545}, "in r²SCAN": {"single points": 59, "relaxations": 17, "elastic bands": 18}}, "effective formation energy of its lowest form, eV": {"r²SCAN": 4.09, "PBEsol": 3.75, "RPBE": 3.62, "spread": "0.48 eV, or 12% of their mean size"}, "binding energy of form 1 against its parts far apart (Al vacancy and 2 × Al on Hf's site), in eV, positive if bound": {"r²SCAN": 0.86, "PBEsol": 0.82, "RPBE": 0.77}, "supercell": [[-9.7495, 0.0, 8.5434], [-9.7495, 0.0, -8.5434], [0.0, -10.8201, -8.5434]], "perfect crystal, in r²SCAN": {"Al": {}, "Hf": {}}, "forms, with energies over each method's lowest": [{"form": 1, "energy, eV": {"r²SCAN": 0.0, "PBEsol": 0.0, "RPBE": 0.0}, "in r²SCAN": {"parts": [{"part": "Al vacancy", "neighbours": {"Al": "2 at 2.51, 1 at 2.54, 1 at 3.25, 1 at 3.28, 1 at 3.29", "Hf": "2 at 2.80, 2 at 2.92, 1 at 2.94"}, "neighbours in the perfect cell": {"Al": "2 at 2.62, 2 at 3.25", "Hf": "4 at 2.86, 1 at 2.89, 2 at 3.00"}}, {"part": "Al on Hf's site", "neighbours": {"Al": "1 at 2.65, 2 at 2.85, 2 at 2.87, 1 at 3.29", "Hf": "2 at 3.09, 2 at 3.12, 1 at 3.19, 1 at 3.25"}}, {"part": "Al on Hf's site", "neighbours": {"Al": "4 at 2.91, 1 at 3.22, 1 at 3.27", "Hf": "4 at 3.08, 1 at 3.15, 1 at 3.20"}}], "the parts' distances from each other, from an antisite's lattice site": [3.0, 2.89, 5.65], "structure": {"elements, in order": "Al49Hf46", "positions": [[-17.9052, -3.3425, -3.2037], [-16.4186, -4.7133, -1.1699], [-14.5978, -0.7609, 1.0587], [-14.7772, -10.0253, -5.3244], [-12.9594, -6.1736, -3.204], [-12.9621, -4.6524, -1.0819], [-11.3712, -0.7238, -3.2036], [-11.4041, -10.0342, -9.619], [-11.3892, -0.7654, 1.0592], [-11.3524, -10.0573, -5.3358], [-11.3558, -0.7543, 5.3395], [-11.3525, -10.0574, -1.0718], [-9.7518, -6.1641, -7.4705], [-9.7849, -4.639, -5.336], [-9.7591, -6.1626, -3.204], [-9.7849, -4.639, -1.0717], [-9.752, -6.1641, 1.0626], [-9.5901, -4.6412, 3.2418], [-8.008, -0.8, -3.2038], [-7.9693, -10.0791, -9.6283], [-8.1405, -0.77, 1.0864], [-8.1545, -10.0554, -5.3411], [-8.1304, -0.6939, 5.3397], [-8.1547, -10.0554, -1.0664], [-6.4825, -6.1748, -7.492], [-6.4535, -4.6864, -5.3383], [-6.4944, -6.1912, -3.2039], [-6.4537, -4.6864, -1.0695], [-16.2324, -6.1747, -7.4592], [-16.419, -4.7131, -5.2379], [-5.0004, -0.7385, -3.2039], [-5.0275, -10.0254, -9.6264], [-4.8481, -0.761, 1.0772], [-4.8488, -10.0803, -5.3307], [-14.6477, -0.7854, -3.2037], [-14.5986, -10.0802, -9.62], [-3.2689, -6.1647, -7.4826], [-3.3028, -4.6217, -5.3448], [-3.2559, -6.1422, -3.2039], [-3.303, -4.6217, -1.063], [-13.0186, -6.1645, -7.4685], [-12.9621, -4.6522, -5.3258], [-11.3894, -0.7655, -7.4668], [-11.404, -10.0342, -13.8752], [-9.7452, -6.2216, -11.7473], [-9.59, -4.6412, -9.6495], [-8.141, -0.7701, -7.4939], [-7.97, -10.0793, -13.866], [-6.513, -8.7115, -11.7473], [-16.2589, -1.7796, -1.0658], [-14.6693, -3.6588, 0.9889], [-13.0866, -9.0637, -3.2039], [-12.9961, -1.7844, -1.1006], [-11.355, -3.6031, -3.2038], [-11.3583, -7.134, -9.6071], [-11.3487, -3.6491, 1.1152], [-11.3812, -7.197, -5.346], [-1.578, -3.66, -3.2038], [-11.3812, -7.1973, -1.062], [-9.7268, -9.0615, -7.5172], [-9.7227, -1.7257, -5.3157], [-9.7399, -9.0323, -3.2038], [-9.7224, -1.7255, -1.0918], [-9.7271, -9.0615, 1.1096], [-9.7647, -1.7716, 3.2156], [-8.1097, -3.689, -3.2039], [-8.115, -7.2432, -9.5623], [-8.1121, -3.6561, 0.9939], [-8.1239, -7.1551, -5.3511], [-14.648, -7.1178, -5.2938], [-8.1241, -7.1552, -1.0567], [-6.5022, -9.0551, -7.3954], [-6.4903, -1.847, -5.4227], [-6.4939, -9.0686, -3.2038], [-6.4901, -1.8471, -0.9851], [-16.2521, -9.055, -7.5553], [-6.5091, -1.7796, 3.2018], [-4.8974, -3.6178, -3.2039], [-4.8981, -7.1182, -9.6573], [-4.9199, -3.6589, 1.1469], [-4.8636, -7.2016, -5.3248], [-14.67, -3.6885, -3.2038], [-14.6132, -7.2014, -9.6263], [-3.2747, -9.0456, -7.5157], [-13.0226, -1.7175, 3.2442], [-13.0197, -9.0294, -11.747], [-3.273, -1.7176, -1.1086], [-13.0244, -9.0455, -7.4351], [-12.996, -1.7844, -5.3067], [-11.3488, -3.6492, -7.5231], [-1.6087, -7.1341, -5.3439], [-9.6434, -9.0786, -11.7469], [-9.7649, -1.7718, -9.6233], [-8.1119, -3.6562, -7.4017], [-17.8647, -7.2431, -5.3891]]}}}, {"form": 2, "energy, eV": {"r²SCAN": 0.01, "PBEsol": 0.03, "RPBE": 0.05}, "in r²SCAN": {"parts": ["Al vacancy", "Al on Hf's site", "Al on Hf's site"], "the parts' distances from each other, from an antisite's lattice site": [2.86, 3.0, 4.12], "its vibrations' entropy over form 1's, with thermal expansion, in k": -0.6, "its share of these defects at 300 °C": 0.33}}, {"form": 3, "energy, eV": {"r²SCAN": 0.05, "PBEsol": 0.15, "RPBE": 0.08}, "in r²SCAN": {"parts": ["Hf vacancy", "Al on Hf's site"], "the parts' distances from each other, from an antisite's lattice site": [3.28], "its vibrations' entropy over form 1's, with thermal expansion, in k": -0.3, "its share of these defects at 300 °C": 0.19}}, {"form": 4, "energy, eV": {"r²SCAN": 0.08, "PBEsol": 0.18, "RPBE": 0.12}, "in r²SCAN": {"parts": ["Hf vacancy", "Al on Hf's site"], "the parts' distances from each other, from an antisite's lattice site": [4.12], "its vibrations' entropy over form 1's, with thermal expansion, in k": -0.6, "its share of these defects at 300 °C": 0.04}}, {"form": 5, "energy, eV": {"r²SCAN": 0.09, "PBEsol": 0.1, "RPBE": 0.08}, "in r²SCAN": {"parts": ["Al vacancy", "Al on Hf's site", "Al on Hf's site"], "the parts' distances from each other, from an antisite's lattice site": [2.89, 5.16, 4.27], "its vibrations' entropy over form 1's, with thermal expansion, in k": 0.1, "its share of these defects at 300 °C": 0.07}}, {"form": 6, "energy, eV": {"r²SCAN": 0.18, "PBEsol": 0.26, "RPBE": 0.19}, "in r²SCAN": {"parts": ["Hf vacancy", "Al on Hf's site"], "the parts' distances from each other, from an antisite's lattice site": [5.65]}}, {"form": 7, "energy, eV": {"r²SCAN": 0.21, "PBEsol": 0.3, "RPBE": 0.24}, "in r²SCAN": {"parts": ["Hf vacancy", "Al on Hf's site"], "the parts' distances from each other, from an antisite's lattice site": [4.27]}}, {"form": 8, "energy, eV": {"r²SCAN": 0.28, "PBEsol": 0.29, "RPBE": 0.27}, "in r²SCAN": {"parts": ["Al vacancy", "Al on Hf's site", "Al on Hf's site"], "the parts' distances from each other, from an antisite's lattice site": [3.0, 5.22, 4.27]}}, {"form": 9, "energy, eV": {"r²SCAN": 0.28, "PBEsol": 0.37, "RPBE": 0.29}, "in r²SCAN": {"parts": ["Hf vacancy", "Al on Hf's site"], "the parts' distances from each other, from an antisite's lattice site": [5.37]}}, {"form": 10, "energy, eV": {"r²SCAN": 0.3, "PBEsol": 0.35, "RPBE": 0.28}, "in r²SCAN": {"parts": ["Hf vacancy", "Al on Hf's site"], "the parts' distances from each other, from an antisite's lattice site": [5.25]}}, {"form": 11, "energy, eV": {"r²SCAN": 0.34, "PBEsol": 0.34, "RPBE": 0.34}, "in r²SCAN": {"parts": ["Al vacancy", "Al on Hf's site", "Al on Hf's site"], "the parts' distances from each other, from an antisite's lattice site": [2.86, 5.22, 4.12]}}, {"form": 12, "energy, eV": {"r²SCAN": 0.43, "PBEsol": 0.42, "RPBE": 0.43}, "in r²SCAN": {"parts": ["Al vacancy", "Al on Hf's site", "Al on Hf's site"], "the parts' distances from each other, from an antisite's lattice site": [2.86, 2.86, 5.37]}}, {"form": 13, "energy, eV": {"r²SCAN": 0.46, "PBEsol": 0.42, "RPBE": 0.44}, "in r²SCAN": {"parts": ["Al vacancy", "Al on Hf's site", "Al on Hf's site"], "the parts' distances from each other, from an antisite's lattice site": [2.86, 3.0, 5.25]}}, {"form": 14, "energy, eV": {"r²SCAN": 0.84, "PBEsol": 0.69, "RPBE": 0.78}, "in r²SCAN": {"parts": ["Al vacancy", "Al on Hf's site", "Al on Hf's site", "Al on Hf's site", "Hf on Al's site"], "the parts' distances from each other, from an antisite's lattice site": [2.86, 2.86, 3.0, 2.62, 4.27, 4.12, 5.22, 4.12, 3.0, 2.86]}}, {"form": 15, "energy, eV": {"r²SCAN": 1.38, "PBEsol": 1.23, "RPBE": 1.28}, "in r²SCAN": {"parts": ["Al vacancy", "Al on Hf's site", "Al on Hf's site", "Al on Hf's site", "Hf on Al's site"], "the parts' distances from each other, from an antisite's lattice site": [2.86, 5.22, 3.0, 4.27, 4.12, 4.12, 2.86, 4.27, 3.0, 5.22]}}, {"form": 16, "energy, eV": {"r²SCAN": 1.49, "PBEsol": 1.3, "RPBE": 1.4}, "in r²SCAN": {"parts": ["Al vacancy", "Al on Hf's site", "Al on Hf's site", "Al on Hf's site", "Hf on Al's site"], "the parts' distances from each other, from an antisite's lattice site": [2.86, 3.0, 2.86, 4.18, 4.12, 4.27, 3.0, 4.12, 2.86, 5.22]}}, {"form": 17, "energy, eV": {"r²SCAN": 1.71, "PBEsol": 1.62, "RPBE": 1.59}, "in r²SCAN": {"parts": ["Hf vacancy", "Al on Hf's site", "Al on Hf's site", "Hf on Al's site"], "the parts' distances from each other, from an antisite's lattice site": [4.12, 4.27, 3.0, 4.12, 2.86, 5.22], "other atoms far off any site, with that distance": [["Hf", 0.73]]}}], "hops, with energies likewise": [{"hop": 1, "from form": 4, "to form": 2, "moves": ["Al goes 2.77 Å, from Al's site to Hf's site"], "saddle, eV": {"r²SCAN": 0.75, "PBEsol": 0.71, "RPBE": 0.65}}, {"hop": 2, "from form": 11, "to form": 4, "moves": ["Al goes 2.73 Å, from Hf's site to Al's site"], "saddle, eV": {"r²SCAN": 0.77, "PBEsol": 0.74, "RPBE": 0.69}}, {"hop": 3, "from form": 13, "to form": 10, "moves": ["Al goes 2.71 Å, from Hf's site to Al's site"], "saddle, eV": {"r²SCAN": 0.74, "PBEsol": 0.69, "RPBE": 0.65}}, {"hop": 4, "from form": 9, "to form": 12, "moves": ["Al goes 2.87 Å, from Al's site to Hf's site"], "saddle, eV": {"r²SCAN": 0.81, "PBEsol": 0.77, "RPBE": 0.73}}, {"hop": 5, "from form": 3, "to form": 3, "moves": ["Al goes 3.19 Å, from Hf's site to Hf's site"], "saddle, eV": {"r²SCAN": 0.86, "PBEsol": 0.94, "RPBE": 0.79}}, {"hop": 6, "from form": 2, "to form": 11, "moves": ["Al goes 2.41 Å, from Al's site to Al's site"], "saddle, eV": {"r²SCAN": 0.89, "PBEsol": 0.77, "RPBE": 0.79}}, {"hop": 7, "from form": 8, "to form": 7, "moves": ["Al goes 3.27 Å along about ⟨210⟩, from Hf's site to Al's site"], "saddle, eV": {"r²SCAN": 1.49, "PBEsol": 1.48, "RPBE": 1.37}}, {"hop": 8, "from form": 10, "to form": 13, "moves": ["Al goes 3.39 Å along about ⟨210⟩, from Al's site to Hf's site"], "saddle, eV": {"r²SCAN": 1.54, "PBEsol": 1.52, "RPBE": 1.41}}, {"hop": 9, "from form": 4, "to form": 2, "moves": ["Al goes 3.23 Å along about ⟨210⟩, from Al's site to Hf's site"], "saddle, eV": {"r²SCAN": 1.57, "PBEsol": 1.54, "RPBE": 1.43}}, {"hop": 10, "from form": 14, "to form": 15, "moves": ["Al goes 2.2 Å, from Al's site to Al's site"], "saddle, eV": {"r²SCAN": 1.53, "PBEsol": 1.3, "RPBE": 1.36}}, {"hop": 11, "from form": 16, "to form": 14, "moves": ["Al goes 2.53 Å along about ⟨100⟩, from Al's site to Al's site"], "saddle, eV": {"r²SCAN": 1.7, "PBEsol": 1.47, "RPBE": 1.55}}, {"hop": 12, "from form": 3, "to form": 9, "moves": ["Hf goes 3.31 Å, from Hf's site to Hf's site"], "saddle, eV": {"r²SCAN": 1.84, "PBEsol": 1.8, "RPBE": 1.67}, "r²SCAN Vineyard prefactor from form 1, THz": 1.5}, {"hop": 13, "from form": 6, "to form": 4, "moves": ["Hf goes 3.39 Å, from Hf's site to Hf's site"], "saddle, eV": {"r²SCAN": 1.87, "PBEsol": 1.83, "RPBE": 1.72}, "r²SCAN Vineyard prefactor from form 1, THz": 1.7}, {"hop": 14, "from form": 6, "to form": 10, "moves": ["Hf goes 3.41 Å, from Hf's site to Hf's site"], "saddle, eV": {"r²SCAN": 1.92, "PBEsol": 1.86, "RPBE": 1.74}, "r²SCAN Vineyard prefactor from form 1, THz": 1.8}, {"hop": 15, "from form": 17, "to form": 11, "moves": ["Hf goes 2.55 Å, from Al's site to Hf's site"], "saddle, eV": {"r²SCAN": 2.04, "PBEsol": 1.92, "RPBE": 1.89}, "r²SCAN Vineyard prefactor from form 1, THz": 2.1}, {"hop": 16, "from form": 15, "to form": 8, "moves": ["Al goes 2.83 Å, from Hf's site to Al's site", "Hf goes 2.52 Å, from Al's site to Hf's site"], "saddle, eV": {"r²SCAN": 2.08, "PBEsol": 1.84, "RPBE": 1.85}, "r²SCAN Vineyard prefactor from form 1, THz": 10.0}, {"hop": 17, "from form": 7, "to form": 3, "moves": ["Hf goes 3.44 Å, from Hf's site to Hf's site"], "saddle, eV": {"r²SCAN": 2.11, "PBEsol": 2.05, "RPBE": 1.93}, "r²SCAN Vineyard prefactor from form 1, THz": 2.5}, {"hop": 18, "from form": 16, "to form": 17, "moves": ["Al goes 2.65 Å, from Hf's site to Al's site"], "saddle, eV": {"r²SCAN": 2.19, "PBEsol": 1.97, "RPBE": 1.95}, "r²SCAN Vineyard prefactor from form 1, THz": 6.7}], "directions": {"along a": {"the hops in one period of r²SCAN's route, each in some orientation and sense": [12, 4, 4, 12, 5, 12, 4, 4, 12, 5], "limiting hop": {"r²SCAN": 12, "PBEsol": 12, "RPBE": 12}, "migration barrier, eV": {"r²SCAN": 1.84, "PBEsol": 1.8, "RPBE": 1.67, "spread": "0.17 eV, or 10% of their mean size"}, "form 1 isn't on this route, whose barrier from its own lowest form is, in eV": {"r²SCAN": 1.79, "PBEsol": 1.65, "RPBE": 1.59}, "activation energy, with its formation, eV": {"r²SCAN": 5.93, "PBEsol": 5.55, "RPBE": 5.28, "spread": "0.65 eV, or 12% of their mean size"}, "r²SCAN migration volume": 7.1, "rates": {"r²SCAN unstable mode, i THz": 1.6, "r²SCAN Vineyard prefactor from form 1, in the fixed cell, THz": 1.5, "prefactor with thermal expansion, as used, THz": 7.9, "log10 of the passages over one such saddle each way, per second, over the number of defects in the lowest form": {"100 °C": {"r²SCAN": -11.9, "PBEsol": -11.4, "RPBE": -9.6, "spread": 2.3}, "300 °C": {"r²SCAN": -3.3, "PBEsol": -2.9, "RPBE": -1.8, "spread": 1.5}, "400 °C": {"r²SCAN": -0.9, "PBEsol": -0.6, "RPBE": 0.4, "spread": 1.3}}}, "log10 of the defect's own diffusion coefficient at 300 °C, in cm²/s": {"r²SCAN": -19.4, "PBEsol": -18.8, "RPBE": -17.8}, "limiting saddle, in r²SCAN": {"moving atoms": [{"element": "Hf", "off the straight line": 0.03, "neighbours": {"Al": "1 at 2.65, 1 at 2.67, 1 at 3.02, 1 at 3.13", "Hf": "2 at 2.97, 1 at 3.41"}}], "structure": {"elements, in order": "Al49Hf46", "positions": [[-16.0916, -6.1423, -3.234], [-16.2409, -4.6304, -1.0772], [-14.5258, -0.6915, 1.104], [-15.0521, -10.1626, -5.1759], [-13.2313, -6.2676, -3.3225], [-13.0023, -4.7053, -1.0925], [-11.3878, -0.7688, -3.1868], [-11.4991, -10.0445, -9.5739], [-11.471, -0.7518, 1.0851], [-11.5742, -9.9454, -5.4119], [-11.3796, -0.6952, 5.3049], [-11.3425, -10.0288, -1.0859], [-9.7438, -6.1639, -7.492], [-9.6823, -4.6246, -5.336], [-9.6414, -6.1463, -3.1854], [-9.7371, -4.6217, -1.0613], [-9.7966, -6.1752, 1.0429], [-9.7425, -4.6581, 3.1817], [-8.0364, -0.7774, -3.1791], [-8.0145, -10.0579, -9.593], [-8.1294, -0.7666, 1.1016], [-8.0974, -10.0745, -5.3113], [-8.1219, -0.7903, 5.3333], [-8.2669, -10.0789, -1.1054], [-6.509, -6.1663, -7.487], [-6.5055, -4.6865, -5.346], [-6.5139, -6.2116, -3.2021], [-6.4874, -4.7222, -1.0456], [-16.0761, -6.2706, -7.42], [-16.1291, -4.6725, -5.3563], [-5.0709, -0.8575, -3.152], [-5.0597, -10.0631, -9.6144], [-4.864, -0.7527, 1.0861], [-4.8762, -10.0541, -5.3212], [-14.6078, -0.7105, -3.1689], [-14.3558, -9.9603, -9.4896], [-3.1898, -6.1878, -7.477], [-3.2444, -4.6455, -5.355], [-3.2086, -6.1527, -3.2207], [-3.1538, -4.571, -1.127], [-12.7587, -6.0025, -7.5849], [-13.0595, -4.6812, -5.3619], [-11.3719, -0.7452, -7.4849], [-11.3913, -10.07, -13.8765], [-9.7129, -6.1783, -11.7834], [-9.7458, -4.6565, -9.6462], [-8.2229, -0.778, -7.5011], [-8.0625, -10.0816, -13.8584], [-6.57, -8.8142, -11.622], [-16.22, -1.6712, -1.0157], [-14.6097, -3.6528, 1.0483], [-13.1437, -9.1256, -3.193], [-12.9914, -1.8425, -1.0998], [-11.3927, -3.7205, -3.2345], [-11.3249, -7.1941, -9.6844], [-11.3783, -3.631, 1.066], [-11.2961, -7.0901, -5.2717], [-1.6013, -3.6016, -3.2665], [-11.4061, -7.1528, -1.174], [-9.7383, -9.0573, -7.4697], [-9.7343, -1.7415, -5.2969], [-9.7704, -9.0315, -3.2646], [-9.7551, -1.7062, -1.0418], [-9.7398, -9.0378, 1.1194], [-9.7926, -1.7341, 3.1931], [-8.0842, -3.632, -3.1801], [-8.1152, -7.1626, -9.6347], [-8.0787, -3.7009, 1.0975], [-8.123, -7.2011, -5.3634], [-17.8323, -3.6804, -3.2511], [-8.1126, -7.1928, -1.0331], [-6.5044, -9.0451, -7.3995], [-6.5433, -1.8606, -5.4486], [-6.4721, -9.1007, -3.1141], [-6.5262, -1.8746, -0.9549], [-16.3487, -9.151, -7.6055], [-6.4762, -1.7687, 3.2015], [-4.88, -3.7108, -3.1969], [-4.8747, -7.1917, -9.5496], [-4.8249, -3.6193, 0.9975], [-4.8595, -7.162, -5.3462], [-14.6126, -3.5636, -3.1651], [-14.5533, -7.121, -9.6222], [-3.2814, -9.0785, -7.5096], [-13.076, -1.7564, 3.3017], [-12.9952, -9.0268, -11.7898], [-3.2844, -1.6744, -1.1145], [-13.8933, -8.0578, -6.3454], [-12.9984, -1.7627, -5.3167], [-11.3256, -3.5891, -7.4486], [-1.5983, -7.1919, -5.327], [-9.6925, -9.0869, -11.7275], [-9.786, -1.8005, -9.6606], [-8.1245, -3.6451, -7.5072], [-17.8343, -7.1988, -5.3679]]}}}, "along b": {"the hops in one period of r²SCAN's route, each in some orientation and sense": [18, 15, 2, 1, 6, 15, 18, 11, 10, 16, 7, 17, 5, 17, 7, 16, 10, 11], "limiting hop": {"r²SCAN": 18, "PBEsol": 17, "RPBE": 18}, "migration barrier, eV": {"r²SCAN": 2.19, "PBEsol": 2.05, "RPBE": 1.95, "spread": "0.23 eV, or 11% of their mean size"}, "each method's limiting saddle over the plain Al antisite with a vacancy, eV": {"r²SCAN": 2.14, "PBEsol": 1.9, "RPBE": 1.87}, "activation energy, with its formation, eV": {"r²SCAN": 6.28, "PBEsol": 5.8, "RPBE": 5.57, "spread": "0.71 eV, or 12% of their mean size"}, "r²SCAN migration volume": 4.9, "rates": {"r²SCAN unstable mode, i THz": 3.1, "r²SCAN Vineyard prefactor from form 1, in the fixed cell, THz": 6.7, "prefactor with thermal expansion, as used, THz": 21.0, "prefactor in a method with another limiting hop or lowest form, from r²SCAN's vibrations of those, with thermal expansion, as used, THz": {"PBEsol": 14.0}, "log10 of the passages over one such saddle each way, per second, over the number of defects in the lowest form": {"100 °C": {"r²SCAN": -16.2, "PBEsol": -14.6, "RPBE": -13.1, "spread": 3.1}, "300 °C": {"r²SCAN": -5.9, "PBEsol": -4.9, "RPBE": -3.9, "spread": 2.0}, "400 °C": {"r²SCAN": -3.1, "PBEsol": -2.2, "RPBE": -1.3, "spread": 1.8}}}, "log10 of the defect's own diffusion coefficient at 300 °C, in cm²/s": {"r²SCAN": -21.5, "PBEsol": -20.2, "RPBE": -19.6}, "limiting saddle, in r²SCAN": {"moving atoms": [{"element": "Al", "off the straight line": 0.19, "neighbours": {"Al": "1 at 2.65, 1 at 2.69, 1 at 3.04", "Hf": "1 at 2.77, 1 at 2.90, 1 at 3.04, 1 at 3.25"}}], "structure": {"elements, in order": "Al49Hf46", "positions": [[-16.2722, -6.0993, -3.1946], [-16.2828, -4.6393, -1.0447], [-14.5575, -0.7657, 1.0608], [-14.7457, -10.0599, -5.2952], [-12.904, -6.1927, -3.2236], [-12.9158, -4.6505, -1.071], [-11.4184, -0.7285, -3.2202], [-11.4345, -10.0295, -9.6366], [-11.3848, -0.7374, 1.0839], [-11.4654, -10.041, -5.2768], [-11.3006, -0.7536, 5.352], [-11.2818, -10.0682, -1.047], [-9.6708, -6.2057, -7.4749], [-9.7658, -4.6492, -5.3621], [-9.8113, -6.1471, -3.1949], [-9.7538, -4.6325, -1.0749], [-9.7364, -6.1527, 1.072], [-9.7669, -4.636, 3.2212], [-7.979, -0.8209, -3.2282], [-8.2806, -10.0204, -9.7285], [-5.8916, 1.4092, -0.2048], [-8.0434, -10.0255, -5.2816], [-8.1791, -0.7474, 5.3876], [-8.2197, -10.0588, -1.049], [-6.5028, -6.2536, -7.4914], [-6.479, -4.698, -5.3667], [-6.4656, -6.199, -3.2155], [-6.4828, -4.7489, -1.078], [-16.2109, -6.2126, -7.4597], [-16.2287, -4.6809, -5.3329], [-5.0809, -0.7121, -3.1226], [-6.4951, -12.9374, -9.6954], [-4.8345, -0.7518, 1.0017], [-5.147, -10.0288, -5.4614], [-14.5831, -0.7417, -3.2053], [-14.519, -10.0832, -9.6149], [-3.2353, -6.1646, -7.4638], [-3.2263, -4.627, -5.342], [-3.2177, -6.1531, -3.1959], [-3.3004, -4.6354, -1.0556], [-13.0579, -6.1525, -7.4692], [-13.0123, -4.6399, -5.3451], [-11.3671, -0.7703, -7.48], [-11.4068, -10.0647, -13.9116], [-9.7647, -6.181, -11.7479], [-9.7202, -4.6936, -9.6025], [-8.1538, -0.7464, -7.4773], [-7.9275, -10.0535, -13.862], [-6.4855, -8.8037, -11.6647], [-16.2426, -1.7172, -1.0499], [-14.6042, -3.6715, 1.0352], [-14.6173, -7.2064, -5.2679], [-13.1221, -9.1405, -3.0408], [-12.9598, -1.8024, -1.0723], [-11.3549, -3.5951, -3.2317], [-11.3751, -7.1575, -9.5788], [-11.3486, -3.6035, 1.0759], [-11.3635, -7.1837, -5.3853], [-1.6397, -3.6346, -3.1607], [-11.379, -7.2095, -1.031], [-9.7741, -9.0899, -7.4266], [-9.7128, -1.7328, -5.3179], [-9.7485, -9.0112, -3.2295], [-9.6808, -1.7029, -1.0733], [-9.7093, -9.0421, 1.1516], [-9.6682, -1.714, 3.1492], [-8.115, -3.7139, -3.2535], [-8.0976, -7.2082, -9.651], [-8.0965, -3.6675, 1.0631], [-8.1444, -7.1583, -5.2643], [-17.884, -3.6327, -3.1831], [-8.1283, -7.1744, -1.083], [-6.4789, -1.8358, -5.4656], [-6.5016, -9.0842, -3.089], [-7.7321, -0.6806, 1.0096], [-16.2281, -9.1058, -7.5726], [-6.506, -1.8175, 3.3571], [-4.8942, -3.6465, -3.2189], [-4.8081, -7.0273, -9.6668], [-4.9415, -3.5845, 1.06], [-4.8306, -7.1647, -5.3174], [-14.6077, -3.6656, -3.1623], [-14.5974, -7.2115, -9.6336], [-3.2789, -9.06, -7.5411], [-13.0491, -1.7212, 3.2832], [-13.0498, -9.0332, -11.8378], [-3.2709, -1.722, -1.1383], [-13.0169, -9.0389, -7.4326], [-13.0294, -1.7422, -5.3488], [-11.374, -3.6689, -7.4975], [-1.6162, -7.1901, -5.3529], [-9.7101, -9.0816, -11.8451], [-9.7575, -1.8273, -9.5778], [-8.1289, -3.6266, -7.4699], [-17.8599, -7.1883, -5.3197]]}}}, "along c": {"the hops in one period of r²SCAN's route, each in some orientation and sense": [12, 4, 4, 12, 5, 12, 4, 4, 12, 5], "limiting hop": {"r²SCAN": 12, "PBEsol": 12, "RPBE": 12}, "energies and rates": "the same as along a", "log10 of the defect's own diffusion coefficient at 300 °C, in cm²/s": {"r²SCAN": -19.1, "PBEsol": -18.6, "RPBE": -17.5}}}, "for reference, copper's vacancy, calculated alike": {"migration barrier, eV": {"r²SCAN": 0.81, "PBEsol": 0.82, "RPBE": 0.69}, "activation energy, with its formation, eV": {"r²SCAN": 1.96, "PBEsol": 2.07, "RPBE": 1.68}}, "doubts": ["Some of these results are doubtful; see the notes after them."], "notes_on_the_results": {"doubts": ["The potential's search left paths untried or unsettled that might be lower."]}, "run_times": ["r²SCAN relaxation of the crystal, and its stresses in each functional, in our DFT code (4 atoms): 157 s on 16 vCPUs (AMD EPYC).", "r²SCAN relaxation in our DFT code (96 atoms): 23 s on 16 vCPUs (AMD EPYC).", "r²SCAN single point, with a search for lower electronic states, in our DFT code (96 atoms): 517 s on 16 vCPUs (AMD EPYC).", "PBEsol single point, with a search for lower electronic states, in our DFT code (96 atoms): 155 s on 16 vCPUs (Intel Xeon).", "RPBE single point, with a search for lower electronic states, in our DFT code (96 atoms): 271 s on 16 vCPUs (AMD EPYC).", "r²SCAN vibrations in our DFT code, 6 runs (95 to 96 atoms): 13 to 599 s each on one H200.", "search for forms and paths on a learned potential (95 atoms): 3,821 s on 16 vCPUs (AMD EPYC).", "r²SCAN single points on proposed structures in our DFT code, 10 runs (95 atoms): 12 to 17 s each on one H200.", "r²SCAN relaxation in our DFT code, 17 runs (95 atoms): 8 to 16 s each on one H200.", "r²SCAN climbing-image elastic band in our DFT code, 18 runs (95 atoms): 18 to 29 s each on one H200.", "r²SCAN single point, with a search for lower electronic states, in our DFT code, 35 runs (95 atoms): 18 to 32 s each on one H200.", "PBEsol single point, with a search for lower electronic states, in our DFT code, 35 runs (95 atoms): 13 to 25 s each on one H200.", "RPBE single point, with a search for lower electronic states, in our DFT code, 35 runs (95 atoms): 13 to 23 s each on one H200."]}